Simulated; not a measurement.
{"reaction": "TaH3Cl2 + H2 → TaH4Cl + HCl", "what": "Hydrogenolysis in the gas: one H of H2 takes the place of Cl on Ta, and that leaves with the other.", "about": "One reaction of two uncharged molecules in the gas. The first is a precursor for atomic layer or chemical vapour deposition, a fragment of one or the product of its earlier exchanges, and the other a co-reactant, etchant, by-product or radical that it may meet. Such reactions run where doses overlap, and are only analogues of those on a surface. The reaction was listed by rule, so the same pair may react faster in another way, and its molecules may never have been made. Each is taken as a monomer, though some, such as BH3 and many of Al's, dimerise. Formulas show which atoms are joined, and no multiple bonds.", "method": {"program": "PySCF 2.15.1, in Gaussian basis sets with density fitting. Elements beyond Kr have scalar-relativistic core potentials, and lighter ones no relativity.", "search": "The learned potential OrbMol-v2 searched each molecule's shapes, conformers and spins. It sought the path from random guesses with the bonds half made, and by drawing the free molecules together, and followed each saddle down on both sides. Isomers of one complex are taken to interconvert freely.", "structures": "The lowest few forms of each molecule and the lowest path's saddles were relaxed in ωB97X-D3(BJ), in def2-TZVP with def2-SVP on C and H. So were that path's intermediates, and the reactants' complex and the deepest one where the potential binds them by over 34 kJ/mol, in one whole spin. That functional also gave the harmonic vibrations (by finite differences), the dipoles, the Mayer bond orders and the Hirshfeld charges, whose free atoms are spherical, spin-restricted Hartree–Fock ones.", "energies": "Single points on those structures in def2-TZVPD, with no counterpoise correction. ωB97M-V is the main method, and each molecule has the spin that is lowest in it. Open shells are unrestricted, and so is a singlet saddle, pair's complex or molecule with a partly filled d shell, where ωB97X-D3(BJ) finds that lower. Those states were tested for stability only in that functional, from which the others start. The d⁰ molecules of Cr, Ru and Os were tested too, unless a doubt says otherwise, but are taken as open shells only where all four functionals prefer that by 8 kJ/mol or more, since exact exchange favours it. Other singlet molecules are restricted and untested. r²SCAN has no exact exchange, and usually puts barriers too low. Spin–orbit coupling is left out, but for the levels of free O, OH and halogen atoms, which are from separate first-order PBE0 runs in our DFT code.", "CCSD(T)": "On restricted Hartree–Fock orbitals with a frozen core, in def2-TZVPP, plus MP2's change on going to def2-QZVPP. It isn't extrapolated to a complete basis. Transition metals' outer s and p shells, and the d shells of Ga to Br and In to I, are correlated in these valence bases with no counterpoise correction, which overbinds their saddles and complexes (by up to 26 kJ/mol, or 39%, in a few tests in MP2).", "thermal_terms": "Ideal gases at 1 bar, of rigid rotors with unscaled harmonic vibrations, each in one conformer. The entropy of modes under about 100 cm⁻¹ is damped by Grimme's formula. All the methods share these terms.", "rates": "Transition-state theory from the free reactants over each saddle, with Eckart's tunnelling. That is in series with their meeting, as hard spheres 5 Å across, and with the products' parting, by detailed balance with such a meeting (or for a single product, with its falling apart at kT/h). They're forward rates, in the limit of high pressure, with any complex in a steady state. An error of 10 kJ/mol changes one eightfold at 300 °C. The shared entropies' error can be tenfold too, and isn't in the spread."}, "known_errors": ["Against measurements on small molecules, ωB97M-V missed three of our five marks. Its reaction enthalpies are off by 7 kJ/mol on average (8%) in 27 cases with no transition metal, which passed, and by 20 (24%) in 14 with one, which missed. Its 16 rates of abstraction are off threefold on average, which passed. Its 12 other rates are off twentyfold, and their changes between like cases by 106%, which missed. The worst are its only two of transition metals: Ti(NMe2)4 with NH3 is ten million times too slow, for no known reason, and Fe(CO)4 with H2, which changes spin, 20,000 times too fast. Its 20 activation energies are off by 7 kJ/mol (42%), which missed. In that order CCSD(T), which lacks that Ti case, is off by 6%, 16%, elevenfold, eightfold and 21%. Four more cases have no calculated rate. Nearly all the rates are of silanes and germanes, and none is of Mo, W, Ru, Rh or Ir, nor of an exchange between centres, a silylation, an addition to an oxo or a transfer of O.", "In 47 random cases with a rate, most of them small, a separate search from other random starts gave one over ten times higher in 1 (2%), by 300,000 times, and over ten times lower in 2.", "DFT refines only the potential's lowest saddle for a stage, unless that fails. "], "molecules": {"TaH3Cl2": {"spin": "singlet", "reacting_bonds": ["Ta–Cl 2.26 Å, order 1.21"], "charges_e": ["Ta +0.52"], "dipole_D": 1.25, "symmetry_number": 2}, "H2": {"spin": "singlet", "reacting_bonds": ["H–H 0.76 Å, order 1.00"], "dipole_D": 0.0, "symmetry_number": 2}, "TaH4Cl": {"spin": "singlet", "reacting_bonds": ["Ta–H 1.76 Å, order 0.97"], "charges_e": ["Ta +0.59"], "dipole_D": 1.27, "symmetry_number": 4}, "HCl": {"spin": "singlet", "reacting_bonds": ["H–Cl 1.28 Å, order 0.99"], "dipole_D": 1.26, "symmetry_number": 1}}, "reaction_enthalpy_at_298_K_kJ_mol": {"ωB97M-V": 190.6, "PW6B95-D3(BJ)": 199.6, "PBE0-D3(BJ)": 197.0, "r²SCAN-D4": 207.4, "CCSD(T)": 204.3, "range": "16.8 kJ/mol, 8% of their mean size", "signs": "agree"}, "of_which_zero_point_kJ_mol": -0.6, "reaction_entropy_at_298_K_J_mol_K": 30.2, "ωB97M-V_reaction_free_energy_at_1_bar_kJ_mol": {"100 °C": 179.3, "200 °C": 176.3, "300 °C": 173.5, "400 °C": 170.7}, "paths": [{"whole_spin": "singlet", "tries": 64, "path": "The lowest found. A lower one may exist.", "stages": [{"no_barrier": "On the potential the free products can fall together into the reactants' complex with no barrier. ωB97X-D3(BJ) single points at 19 places on that approach, from +8 to -211 kJ/mol over those molecules in their lowest spins, show none over 4 kJ/mol, though one between two of them wouldn't show, and that functional and basis tend to bind more than ωB97M-V does."}], "lowest_complexes_found": [{"what": "the products' complex", "enthalpy_over_the_free_reactants_at_298_K_kJ_mol": {"ωB97M-V": 157.2, "PW6B95-D3(BJ)": 163.8, "PBE0-D3(BJ)": 155.8, "r²SCAN-D4": 166.0, "range": "10.2 kJ/mol, 6% of their mean size", "signs": "agree"}, "entropy_at_298_K_J_mol_K": -99.2, "parting": ["Ta–Cl 2.65 Å, order 0.36", "H–H 2.67 Å, order 0.00"], "forming": ["Ta–H 1.77 Å, order 0.97", "H–Cl 1.29 Å, order 0.94"], "charge_on_the_first_reactants_atoms_e": -0.01}]}], "rates": {"no_saddle": "The methods enter only by the reaction's free energy, so their agreement says nothing of the rate's error.", "°C": [100, 200, 300, 400], "log10_rate_constant_cm3_per_molecule_and_s": {"ωB97M-V": [-34.5, -28.8, -25.1, -22.5], "PW6B95-D3(BJ)": [-35.8, -29.8, -25.9, -23.2], "PBE0-D3(BJ)": [-35.4, -29.5, -25.7, -23.0], "r²SCAN-D4": [-36.9, -30.7, -26.7, -23.8], "CCSD(T)": [-36.4, -30.3, -26.4, -23.6], "range": [2.4, 1.9, 1.6, 1.3]}, "ωB97M-V_log10_chance_per_collision": [-25.7, -20.1, -16.4, -13.8], "ωB97M-V_limited_at_300_°C_by": "the products' parting, so this is only a ceiling, and the need to line up can make the real rate far lower"}, "run_times": ["search over shapes, conformers and spins, with the learned potential OrbMol-v2, 4 runs (2 to 6 atoms): 10 to 15 s each on 4 vCPUs (AMD EPYC, Intel Xeon).", "ωB97X-D3(BJ) relaxations and vibrations, and single points in four functionals, in PySCF, 4 runs (2 to 6 atoms): 8 to 171 s each on 4 vCPUs (AMD EPYC).", "search for forms with the ligands in other places, with the learned potential OrbMol-v2, 2 runs (6 atoms): 18 to 27 s each on 4 vCPUs (AMD EPYC, Intel Xeon).", "ωB97X-D3(BJ) relaxations and vibrations, and single points in four functionals, in PySCF, 2 runs (6 atoms): 75 to 126 s each on 8 vCPUs (AMD EPYC, Intel Xeon).", "search for a reaction's path, with the learned potential OrbMol-v2 (8 atoms): 122 s on 16 vCPUs (AMD EPYC).", "ωB97X-D3(BJ) single points along a path, in PySCF (8 atoms): 82 s on 4 vCPUs (AMD EPYC).", "ωB97X-D3(BJ) relaxation of a complex, its vibrations, and single points in four functionals, in PySCF (8 atoms): 198 s on 4 vCPUs (AMD EPYC).", "CCSD(T) in a triple-zeta basis, and MP2 in that and a quadruple-zeta one, in PySCF (6 atoms): 83 s on 8 vCPUs (AMD EPYC).", "CCSD(T) in a triple-zeta basis, and MP2 in that and a quadruple-zeta one, in PySCF, 3 runs (2 to 6 atoms): 4 to 66 s each on 4 vCPUs (AMD EPYC)."]}